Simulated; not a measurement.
{"reaction": "Zr(CH3)2F2 + Al(CH3)3 → Zr(CH3)3F + Al(CH3)2F", "what": "Exchange of ligands in the gas: F on Zr changes places with CH3 on the Al of Al(CH3)3.", "about": "One reaction of two uncharged molecules in the gas. The first is a precursor for atomic layer or chemical vapour deposition, a fragment of one or the product of its earlier exchanges, and the other a co-reactant, etchant, by-product or radical that it may meet. Such reactions run where doses overlap, and are only analogues of those on a surface. The reaction was listed by rule, so the same pair may react faster in another way, and its molecules may never have been made. Each is taken as a monomer, though some, such as BH3 and many of Al's, dimerise. Formulas show which atoms are joined, and no multiple bonds.", "method": {"program": "PySCF 2.15.1, in Gaussian basis sets with density fitting. Elements beyond Kr have scalar-relativistic core potentials, and lighter ones no relativity.", "search": "The learned potential OrbMol-v2 searched each molecule's shapes, conformers and spins. It sought the path from random guesses with the bonds half made, and by drawing the free molecules together, and followed each saddle down on both sides. Isomers of one complex are taken to interconvert freely.", "structures": "The lowest few forms of each molecule and the lowest path's saddles were relaxed in ωB97X-D3(BJ), in def2-TZVP with def2-SVP on C and H. So were that path's intermediates, and the reactants' complex and the deepest one where the potential binds them by over 34 kJ/mol, in one whole spin. That functional also gave the harmonic vibrations (by finite differences), the dipoles, the Mayer bond orders and the Hirshfeld charges, whose free atoms are spherical, spin-restricted Hartree–Fock ones.", "energies": "Single points on those structures in def2-TZVPD, with no counterpoise correction. ωB97M-V is the main method, and each molecule has the spin that is lowest in it. Open shells are unrestricted, and so is a singlet saddle, pair's complex or molecule with a partly filled d shell, where ωB97X-D3(BJ) finds that lower. Those states were tested for stability only in that functional, from which the others start. The d⁰ molecules of Cr, Ru and Os were tested too, unless a doubt says otherwise, but are taken as open shells only where all four functionals prefer that by 8 kJ/mol or more, since exact exchange favours it. Other singlet molecules are restricted and untested. r²SCAN has no exact exchange, and usually puts barriers too low. Spin–orbit coupling is left out, but for the levels of free O, OH and halogen atoms, which are from separate first-order PBE0 runs in our DFT code.", "CCSD(T)": "On restricted Hartree–Fock orbitals with a frozen core, in def2-TZVPP, plus MP2's change on going to def2-QZVPP. It isn't extrapolated to a complete basis. Transition metals' outer s and p shells, and the d shells of Ga to Br and In to I, are correlated in these valence bases with no counterpoise correction, which overbinds their saddles and complexes (by up to 26 kJ/mol, or 39%, in a few tests in MP2).", "thermal_terms": "Ideal gases at 1 bar, of rigid rotors with unscaled harmonic vibrations, each in one conformer. The entropy of modes under about 100 cm⁻¹ is damped by Grimme's formula. All the methods share these terms.", "rates": "Transition-state theory from the free reactants over each saddle, with Eckart's tunnelling. That is in series with their meeting, as hard spheres 5 Å across, and with the products' parting, by detailed balance with such a meeting (or for a single product, with its falling apart at kT/h). They're forward rates, in the limit of high pressure, with any complex in a steady state. An error of 10 kJ/mol changes one eightfold at 300 °C. The shared entropies' error can be tenfold too, and isn't in the spread."}, "known_errors": ["Against measurements on small molecules, ωB97M-V missed three of our five marks. Its reaction enthalpies are off by 7 kJ/mol on average (8%) in 27 cases with no transition metal, which passed, and by 20 (24%) in 14 with one, which missed. Its 16 rates of abstraction are off threefold on average, which passed. Its 12 other rates are off twentyfold, and their changes between like cases by 106%, which missed. The worst are its only two of transition metals: Ti(NMe2)4 with NH3 is ten million times too slow, for no known reason, and Fe(CO)4 with H2, which changes spin, 20,000 times too fast. Its 20 activation energies are off by 7 kJ/mol (42%), which missed. In that order CCSD(T), which lacks that Ti case, is off by 6%, 16%, elevenfold, eightfold and 21%. Four more cases have no calculated rate. Nearly all the rates are of silanes and germanes, and none is of Mo, W, Ru, Rh or Ir, nor of an exchange between centres, a silylation, an addition to an oxo or a transfer of O.", "In 47 random cases with a rate, most of them small, a separate search from other random starts gave one over ten times higher in 1 (2%), by 300,000 times, and over ten times lower in 2.", "DFT refines only the potential's lowest saddle for a stage, unless that fails. "], "molecules": {"Zr(CH3)2F2": {"spin": "singlet", "reacting_bonds": ["Zr–F 1.91 Å, order 0.91"], "charges_e": ["Zr +0.88"], "dipole_D": 1.36, "symmetry_number": 2}, "Al(CH3)3": {"spin": "singlet", "reacting_bonds": ["Al–C 1.96 Å, order 1.05"], "dipole_D": 0.01, "symmetry_number": 6}, "Zr(CH3)3F": {"spin": "singlet", "reacting_bonds": ["Zr–C 2.21 Å, order 1.00"], "charges_e": ["Zr +0.82"], "dipole_D": 1.35, "symmetry_number": 3}, "Al(CH3)2F": {"spin": "singlet", "reacting_bonds": ["Al–F 1.67 Å, order 1.06"], "charges_e": ["Al +0.65"], "dipole_D": 1.97, "symmetry_number": 2}}, "reaction_enthalpy_at_298_K_kJ_mol": {"ωB97M-V": 34.2, "PW6B95-D3(BJ)": 32.2, "PBE0-D3(BJ)": 34.4, "r²SCAN-D4": 34.2, "CCSD(T)": 30.6, "range": "3.8 kJ/mol, 11% of their mean size", "signs": "agree"}, "of_which_zero_point_kJ_mol": -2.5, "reaction_entropy_at_298_K_J_mol_K": 8.8, "ωB97M-V_reaction_free_energy_at_1_bar_kJ_mol": {"100 °C": 30.9, "200 °C": 29.9, "300 °C": 28.9, "400 °C": 27.8}, "paths": [{"whole_spin": "singlet", "tries": 64, "path": "The lowest found. A lower one may exist.", "stages": [{"no_barrier": "On the potential the free reactants can fall together into an intermediate with both the old and the new bonds with no barrier. ωB97X-D3(BJ) single points at 17 places on that approach, from +3 to -115 kJ/mol over those molecules in their lowest spins, show none over 4 kJ/mol, though one between two of them wouldn't show, and that functional and basis tend to bind more than ωB97M-V does."}, {"no_barrier": "On the potential the free products can fall together into an intermediate with both the old and the new bonds with no barrier. ωB97X-D3(BJ) single points at 27 places on that approach, from +4 to -151 kJ/mol over those molecules in their lowest spins, show none over 4 kJ/mol, though one between two of them wouldn't show, and that functional and basis tend to bind more than ωB97M-V does."}], "lowest_complexes_found": [{"what": "the products' complex", "enthalpy_over_the_free_reactants_at_298_K_kJ_mol": {"ωB97M-V": -105.8, "PW6B95-D3(BJ)": -106.1, "PBE0-D3(BJ)": -97.9, "r²SCAN-D4": -107.8, "range": "9.9 kJ/mol, 9% of their mean size", "signs": "agree"}, "entropy_at_298_K_J_mol_K": -177.1, "parting": ["Zr–F 2.17 Å, order 0.36", "Al–C 4.48 Å, order 0.00"], "forming": ["Zr–C 2.20 Å, order 1.08", "Al–F 1.81 Å, order 0.59"], "other_bonds_between_the_two": ["F–Al 1.81 Å, order 0.59"], "charge_on_the_first_reactants_atoms_e": 0.03}, {"what": "an intermediate with both the old and the new bonds", "enthalpy_over_the_free_reactants_at_298_K_kJ_mol": {"ωB97M-V": -89.4, "PW6B95-D3(BJ)": -90.8, "PBE0-D3(BJ)": -87.4, "r²SCAN-D4": -95.2, "range": "7.8 kJ/mol, 9% of their mean size", "signs": "agree"}, "entropy_at_298_K_J_mol_K": -186.5, "parting": ["Zr–F 2.13 Å, order 0.39", "Al–C 2.10 Å, order 0.62"], "forming": ["Zr–C 2.42 Å, order 0.52", "Al–F 1.81 Å, order 0.59"], "charge_on_the_first_reactants_atoms_e": -0.03}]}], "rates": {"no_saddle": "The methods enter only by the reaction's free energy, so their agreement says nothing of the rate's error.", "°C": [100, 200, 300, 400], "log10_rate_constant_cm3_per_molecule_and_s": {"ωB97M-V": [-13.8, -12.8, -12.0, -11.5], "PW6B95-D3(BJ)": [-13.6, -12.5, -11.9, -11.4], "PBE0-D3(BJ)": [-13.9, -12.8, -12.1, -11.6], "r²SCAN-D4": [-13.8, -12.8, -12.0, -11.5], "CCSD(T)": [-13.3, -12.4, -11.7, -11.3], "range": [0.6, 0.4, 0.4, 0.3]}, "ωB97M-V_log10_chance_per_collision": [-4.3, -3.3, -2.6, -2.2], "ωB97M-V_limited_at_300_°C_by": "the products' parting, so this is only a ceiling, and the need to line up can make the real rate far lower"}, "run_times": ["search over shapes, conformers and spins, with the learned potential OrbMol-v2, 4 runs (10 to 14 atoms): 19 to 28 s each on 4 vCPUs (AMD EPYC, Intel Xeon).", "ωB97X-D3(BJ) relaxations and vibrations, and single points in four functionals, in PySCF, 2 runs (11 to 14 atoms): 219 to 917 s each on 8 vCPUs (AMD EPYC).", "ωB97X-D3(BJ) relaxations and vibrations, and single points in four functionals, in PySCF, 2 runs (10 to 13 atoms): 127 to 320 s each on 4 vCPUs (AMD EPYC).", "search for a reaction's path, with the learned potential OrbMol-v2 (24 atoms): 916 s on 16 vCPUs (AMD EPYC).", "ωB97X-D3(BJ) single points along a path, in PySCF, 2 runs (24 atoms): 635 to 1,090 s each on 8 vCPUs (AMD EPYC, Intel Xeon).", "ωB97X-D3(BJ) relaxation of a complex, its vibrations, and single points in four functionals, in PySCF, 3 runs (24 atoms): 2,421 to 4,017 s each on 8 vCPUs (AMD EPYC, Intel Xeon).", "CCSD(T) in a triple-zeta basis, and MP2 in that and a quadruple-zeta one, in PySCF, 2 runs (11 to 14 atoms): 582 to 1,420 s each on 16 vCPUs (AMD EPYC).", "CCSD(T) in a triple-zeta basis, and MP2 in that and a quadruple-zeta one, in PySCF, 2 runs (10 to 13 atoms): 176 to 398 s each on 8 vCPUs (AMD EPYC)."]}